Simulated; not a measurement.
{"formula": "MgTaNbO6", "space_group": "P2_12_12", "property": "phonon spectrum", "method": {"name": "harmonic phonons by finite displacements in r²SCAN", "program": "The DFT code for the forces and phonopy 4.13 for the dynamical matrices, with our own scripts for the force constants, their interpolation and the sums", "known_error": "In our tests of r²SCAN on insulators without moments, the highest optical frequency at Γ, without any longitudinal shift, was typically 1.3% from the measured one (91 crystals) and the entropy at 298 K 1.2% (62), with nine in ten within about 6 and 4%, but one soft polar mode was 30% too low. Those tests had phonopy's usual interpolation, and not this one, which hasn't been tested against measurement. It's least sure for the softest sound waves, which it can make too stiff or too soft, and so for the displacements, above all in layers, chains or molecules."}, "notes": ["The force constants are from frozen waves at 8 distinct wavevectors, on a superlattice that is at least 10 Å across.", "The LO–TO splitting is from Born charges and ε∞ found by perturbation theory with r²SCAN.", "The optical frequencies at Γ are without the shift of the longitudinal modes.", "The sums over the modes are given whether or not the crystal survives to each temperature, and leave out anharmonicity and thermal expansion.", "An instability between the calculated wavevectors could be missed, as could a weak one to a uniform strain.", "The Debye temperature is that of a Debye spectrum with the same mean frequency, and can lie far from the usual one, which rests on the sound waves.", "Wavevectors q are in the reciprocal axes of the conventional cell.", "The values leave out spin–orbit coupling.", "The remaining notes are on the crystal's structure and ground state.", "In a wide-gap oxide of Ti, V, Nb, Ta, Mo or W, the gap in r²SCAN is typically 0 to 15% below the measured edge of absorption, by our tests."], "values": {"has_imaginary_modes": false, "highest_frequency_cm-1": 912, "optical_frequencies_at_gamma_cm-1": [67, 71, 87, 101, 110, 124, 134, 134, 136, 153, 154, 163, 171, 184, 194, 195, 199, 203, 208, 213, 213, 220, 221, 223, 231, 235, 236, 238, 239, 256, 256, 258, 265, 268, 269, 269, 275, 282, 284, 288, 298, 302, 304, 310, 313, 316, 323, 324, 328, 335, 341, 342, 344, 346, 353, 357, 371, 384, 397, 401, 403, 408, 411, 413, 416, 423, 441, 442, 449, 454, 461, 462, 466, 469, 473, 504, 504, 507, 514, 521, 526, 532, 552, 574, 586, 590, 615, 629, 631, 636, 653, 684, 693, 714, 717, 729, 816, 820, 841, 850, 850, 860, 881, 908, 910], "highest_longitudinal_frequency_at_gamma_cm-1": 911, "frequencies_at_zone_boundary_cm-1": {"q = (0, 1/2, 0)": [39, 39, 44, 44, 68, 68, 107, 107, 124, 124, 135, 135, 154, 154, 168, 168, 189, 189, 199, 199, 205, 205, 211, 211, 222, 222, 229, 229, 238, 238, 242, 242, 252, 252, 267, 267, 268, 268, 275, 275, 289, 289, 296, 296, 300, 300, 309, 309, 318, 318, 329, 329, 338, 338, 345, 345, 354, 354, 376, 376, 385, 385, 406, 406, 411, 411, 419, 419, 443, 443, 445, 445, 458, 458, 462, 462, 475, 475, 506, 506, 516, 516, 525, 525, 540, 540, 588, 588, 617, 617, 624, 624, 648, 648, 687, 687, 723, 723, 817, 817, 832, 832, 857, 857, 882, 882, 909, 909], "q = (0, 0, 1/2)": [75, 81, 83, 92, 94, 98, 109, 119, 120, 123, 128, 151, 160, 162, 171, 172, 184, 187, 190, 194, 211, 213, 218, 221, 224, 226, 231, 240, 243, 245, 246, 254, 256, 259, 265, 268, 270, 274, 276, 278, 278, 281, 298, 303, 304, 304, 313, 316, 316, 318, 336, 341, 341, 344, 348, 351, 368, 373, 381, 386, 387, 388, 393, 396, 408, 411, 412, 415, 427, 427, 434, 440, 445, 449, 450, 451, 467, 476, 502, 509, 528, 539, 540, 546, 547, 557, 558, 579, 614, 623, 649, 650, 658, 659, 660, 662, 725, 732, 759, 768, 813, 821, 866, 872, 887, 890, 904, 906], "q = (0, 1/2, 1/2)": [79, 79, 86, 86, 96, 96, 112, 112, 122, 122, 141, 141, 166, 166, 167, 167, 186, 186, 191, 191, 210, 210, 221, 221, 227, 227, 233, 233, 246, 246, 250, 250, 258, 258, 267, 267, 273, 273, 277, 277, 280, 280, 289, 289, 308, 308, 316, 316, 319, 319, 339, 339, 348, 348, 350, 350, 364, 364, 384, 384, 390, 390, 394, 394, 408, 408, 414, 414, 426, 426, 436, 436, 448, 448, 452, 452, 473, 473, 505, 505, 533, 533, 540, 540, 554, 554, 569, 569, 621, 621, 647, 647, 657, 657, 666, 666, 724, 724, 766, 766, 817, 817, 869, 869, 888, 888, 905, 905], "q = (1/2, 0, 0)": [88, 88, 90, 90, 95, 95, 105, 105, 130, 130, 146, 146, 157, 157, 169, 169, 178, 178, 194, 194, 201, 201, 209, 209, 231, 231, 236, 236, 245, 245, 247, 247, 253, 253, 264, 264, 270, 270, 273, 273, 287, 287, 297, 297, 314, 314, 322, 322, 330, 330, 335, 335, 344, 344, 353, 353, 354, 354, 367, 367, 368, 368, 383, 383, 399, 399, 404, 404, 432, 432, 442, 442, 449, 449, 453, 453, 486, 486, 496, 496, 510, 510, 513, 513, 556, 556, 575, 575, 607, 607, 626, 626, 686, 686, 710, 710, 746, 746, 768, 768, 837, 837, 855, 855, 879, 879, 892, 892], "q = (1/2, 1/2, 0)": [89, 89, 90, 90, 99, 99, 100, 100, 138, 138, 138, 138, 161, 161, 162, 162, 183, 183, 194, 194, 203, 203, 209, 209, 228, 228, 231, 231, 247, 247, 248, 248, 254, 254, 263, 263, 276, 276, 277, 277, 286, 286, 287, 287, 316, 316, 323, 323, 333, 333, 334, 334, 344, 344, 349, 349, 360, 360, 361, 361, 375, 375, 376, 376, 401, 401, 406, 406, 433, 433, 438, 438, 450, 450, 454, 454, 490, 490, 492, 492, 511, 511, 512, 512, 562, 562, 566, 566, 615, 615, 622, 622, 696, 696, 696, 696, 758, 758, 761, 761, 840, 840, 849, 849, 884, 884, 890, 890], "q = (1/2, 0, 1/2)": [104, 104, 106, 106, 114, 114, 121, 121, 131, 131, 132, 132, 155, 155, 165, 165, 187, 187, 195, 195, 210, 210, 215, 215, 230, 230, 240, 240, 243, 243, 248, 248, 259, 259, 262, 262, 273, 273, 278, 278, 292, 292, 297, 297, 317, 317, 320, 320, 338, 338, 341, 341, 349, 349, 353, 353, 372, 372, 375, 375, 379, 379, 386, 386, 404, 404, 407, 407, 433, 433, 439, 439, 446, 446, 453, 453, 480, 480, 484, 484, 490, 490, 492, 492, 568, 568, 582, 582, 596, 596, 610, 610, 710, 710, 714, 714, 745, 745, 751, 751, 840, 840, 841, 841, 884, 884, 886, 886], "q = (1/2, 1/2, 1/2)": [105, 105, 105, 105, 114, 114, 120, 120, 131, 131, 133, 133, 153, 153, 167, 167, 188, 188, 197, 197, 210, 210, 212, 212, 231, 231, 239, 239, 249, 249, 249, 249, 257, 257, 261, 261, 272, 272, 275, 275, 294, 294, 294, 294, 321, 321, 325, 325, 334, 334, 336, 336, 352, 352, 354, 354, 370, 370, 372, 372, 382, 382, 387, 387, 405, 405, 406, 406, 434, 434, 438, 438, 450, 450, 450, 450, 482, 482, 483, 483, 489, 489, 492, 492, 569, 569, 580, 580, 598, 598, 609, 609, 711, 711, 712, 712, 748, 748, 749, 749, 840, 840, 840, 840, 884, 884, 886, 886]}, "dispersion_cm-1": {"(ζ, 0, 0)": {"ζ = 0": [0, 0, 0, 67, 71, 87, 101, 110, 124, 134, 134, 136, 153, 160, 163, 171, 184, "…", 850, 860, 905, 908, 910], "ζ = 1/4*": [59, 62, 81, 81, 88, 96, 107, 122, 122, 137, 140, 142, 149, 156, 159, 169, "…", 860, 870, 879, 900, 909], "ζ = 1/2": [88, 88, 90, 90, 95, 95, 105, 105, 130, 130, 146, 146, 157, 157, 169, 169, 178, 178, 194, 194, 201, 201, 209, 209, 231, 231, 236, 236, 245, 245, "…", 768, 768, 837, 837, 855, 855, 879, 879, 892, 892]}, "(0, ζ, 0)": {"ζ = 0": [0, 0, 0, 67, 71, 87, 101, 110, 124, 134, 134, 136, 153, 154, 163, 171, 184, "…", 860, 881, 883, 908, 910], "ζ = 1/4*": [20, 23, 35, 57, 63, 92, 95, 115, 118, 132, 134, 136, 153, 154, 165, "…", 859, 881, 883, 908, 909], "ζ = 1/2": [40, 40, 44, 44, 68, 68, 107, 107, 125, 125, 135, 135, 154, 154, 168, 168, 189, 189, 199, 199, 205, 205, 211, 211, 222, 222, 229, 229, 238, 238, "…", 817, 817, 832, 832, 857, 857, 882, 882, 909, 909]}, "(0, 0, ζ)": {"ζ = 0": [0, 0, 0, 67, 71, 87, 102, 110, 124, 134, 134, 141, 153, 154, 163, 171, 184, "…", 860, 881, 884, 908, 911], "ζ = 1/4*": [48, 52, 74, 76, 81, 85, 112, 113, 122, 129, 133, 143, 157, 164, 170, "…", 876, 879, 886, 905, 909], "ζ = 1/2": [75, 81, 83, 92, 94, 98, 109, 119, 120, 123, 128, 151, 160, 162, 171, "…", 872, 887, 890, 904, 906]}}, "density_of_states": {"bin_width_cm-1": 50, "percent_of_modes": [0, 4, 7, 7, 11, 11, 10, 9, 7, 7, 4, 4, 3, 2, 3, 2, 3, 4, 1]}, "mean_frequency_cm-1": 392, "mean_frequency_by_element_cm-1": {"Mg": 303, "Ta": 179, "Nb": 257, "O": 465}, "debye_temperature_of_the_mean_frequency_K": 753, "widest_gap_cm-1": 0, "zero_point_energy_meV_per_atom": 73.0, "vibrational_free_energy_meV_per_atom": {"50 K": 73, "100 K": 72, "200 K": 65, "298 K": 50, "600 K": -28, "1000 K": -187}, "vibrational_entropy_J_per_K_mol_atoms": {"50 K": 0.8, "100 K": 3.5, "200 K": 10.6, "298 K": 17.2, "600 K": 31.8, "1000 K": 43.8}, "isochoric_heat_capacity_J_per_K_mol_atoms": {"50 K": 1.9, "100 K": 6.6, "200 K": 14.2, "298 K": 18.3, "600 K": 22.8, "1000 K": 24.1}, "isochoric_specific_heat_at_298_K_J_per_g_K": 0.419, "mean_on_site_force_constant_N_per_m": {"Mg": 144, "Ta": 567, "Nb": 540, "O": 244}, "rms_displacement_along_one_axis_at_298_K_Å": {"Mg": 0.074, "Ta": 0.057, "Nb": 0.058, "O": 0.074}, "rms_displacement_along_one_axis_at_0_K_Å": {"Mg": 0.051, "Ta": 0.027, "Nb": 0.032, "O": 0.053}, "rms_displacement_by_axis_at_298_K_Å": {"Mg": {"a": 0.071, "b": 0.075, "c": 0.077}, "Ta": {"a": 0.055, "b": 0.058, "c": 0.058}, "Nb": {"a": 0.056, "b": 0.059, "c": 0.059}, "O": {"a": 0.072, "b": 0.075, "c": 0.075}}}, "structure": {"cell": {"a": 5.034, "b": 14.202, "c": 5.715}, "sites": [["Mg", "2a", 0, 0, 0.0812], ["Mg", "2b", 0, 0.5, 0.5927], ["Ta", "4c", 0.0051, 0.3394, 0.0721], ["Nb", "4c", 0.005, 0.1588, 0.5659], ["O", "4c", 0.1593, 0.079, 0.3634], ["O", "4c", 0.1599, 0.4204, 0.8675], ["O", "4c", 0.1664, 0.7436, 0.375], ["O", "4c", 0.1712, 0.755, 0.8758], ["O", "4c", 0.1785, 0.0959, 0.8529], ["O", "4c", 0.1787, 0.4039, 0.3568]], "relaxed_in": "r²SCAN", "starting_structure": "a guess, made by putting other elements into another crystal's structure, and relaxing or resizing it with learned potentials"}, "ground_state": {"method": "r²SCAN", "program": "dft", "energy_above_hull_meV_per_atom": 0, "magnetic_order": "none"}, "notes_on_the_results": {"notes": ["For the interpolation, each force constant, apart from the dipoles' part, which is summed by Ewald's method, is shared among its pair's periodic images, with weights that fall as the seventh power of their distance, and the shares are then adjusted to meet Born and Huang's conditions of rotational invariance and zero stress. That leaves the modes at the superlattice's own wavevectors as they were calculated.", "The zone's boundary is listed only where a wave doubles the cell. The softest mode there has 49% of its kinetic energy on Ta, 24% on Nb and 23% on O, and moves the atoms mostly along c.", "The spectrum has no gap wider than 6 cm⁻¹.", "The dispersion's lines are in the reciprocal axes of the conventional cell, and run from Γ up to the wave that doubles the primitive cell. A point with * is interpolated, which is least sure for the lowest branches, and can make a real mode imaginary, or an imaginary one real. At ζ = 0 the longitudinal modes have their shift for that direction. Only the lowest and the highest modes are listed, and … stands for the rest."]}, "run_times": {"this_property": ["r²SCAN single point (36 atoms, 32 k-points): 64 s on 4 vCPUs (Intel Xeon).", "r²SCAN single point, 246 runs: from 14 s (36 atoms, 32 k-points) to 65 s (72 atoms, 16 k-points) on 16 vCPUs, summing to 2.6 h.", "r²SCAN DFPT permittivity and Born charges with their ground state (36 atoms, 24 k-points, further k-points of its own for the field's response): 35 s on 16 vCPUs (Intel Xeon).", "phonopy, phonon spectrum and thermal properties from given force constants (36 atoms): 9 s on 4 vCPUs (AMD EPYC).", "phonopy, phonon spectrum and thermal properties from given force constants (36 atoms): 95 s on 1 vCPU (Intel Xeon).", "phonopy, phonon density of states from given force constants (36 atoms): 18 s on 1 vCPU (Intel Xeon).", "phonopy, phonon dispersion from given force constants (36 atoms): 3 s on 1 vCPU (Intel Xeon).", "Together these used 42 vCPU-hours."]}}